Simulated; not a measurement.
{"series": "Adsorption of SiH4 on the H-ended close-packed faces of group IV, beyond DFT", "what_changes": "the crystal", "about": "These values are gathered from the members' own records, and the series may have further members that aren't given here. A pair of members is compared in the methods that have both. The methods disagree on it if two put it in opposite orders, each by more than any stated margin, and it's otherwise too close to tell if one is within that margin. Signs are counted likewise. A percentage is null where the mean size is within the margin. Agreement between methods doesn't show that they're right.", "quantities": [{"quantity": "adsorption energy, in eV", "methods_and_checks": ["Plane-wave PAW DFT, with one adsorbate in a periodic slab's cell. A learned potential proposed the poses, r²SCAN+rVV10 relaxed the best, and the other functionals took its lowest structure, which they relaxed again on metals and left as it was elsewhere, so another form may be lower in them. Each value is for the lowest structure found in which the adsorbate stays whole, counted from the clean slab and the free adsorbate, and is negative for binding. A member that reacted in every start, or in effect in its lowest structure, is missing. Reactions weren't searched for and no barrier was calculated, so a member with no remark on a lower product may be only metastable too. Members can also differ in their cell, as each one's coverage shows, and unlike surfaces in their slab's thickness and in how fully they're ended. The methods beyond DFT are single points on r²SCAN+rVV10's structures. The RPA takes the whole slab and PBEsol's orbitals, and rSE adds renormalised single excitations. A CCSD(T)-corrected value is RPA+rSE's on the slab, or failing that r²SCAN+rVV10's, plus CCSD(T)'s difference from it on a capped cluster."], "members": [{"member": "diamond(111), with one H on each top C atom", "note": "1.1 per nm²; no bond to the surface; in r²SCAN+rVV10 its class is unchecked against measurements; in CCSD(T) its class is unchecked against measurements", "CCSD(T)-corrected": -0.15, "RPA+rSE": -0.15, "RPA": -0.11, "r²SCAN+rVV10": -0.17, "rev-vdW-DF2": -0.16, "RPBE-D3": -0.17, "HSE06-D3": -0.21, "ωB97M-V": -0.21}, {"member": "4H-SiC(000-1), with one H on each top C atom", "note": "1.0 per nm²; no bond to the surface; in r²SCAN+rVV10 its class is unchecked against measurements; in CCSD(T) its class is unchecked against measurements", "CCSD(T)-corrected": -0.15, "RPA+rSE": -0.15, "RPA": -0.12, "r²SCAN+rVV10": -0.16, "rev-vdW-DF2": -0.17, "RPBE-D3": -0.2, "HSE06-D3": -0.25, "ωB97M-V": -0.21}, {"member": "4H-SiC(0001), with one H on each top Si atom", "note": "1.0 per nm²; no bond to the surface; in r²SCAN+rVV10 its class is unchecked against measurements; in CCSD(T) its class is unchecked against measurements", "CCSD(T)-corrected": -0.12, "RPA+rSE": -0.12, "RPA": -0.09, "r²SCAN+rVV10": -0.13, "rev-vdW-DF2": -0.14, "RPBE-D3": -0.15, "HSE06-D3": -0.21, "ωB97M-V": -0.17}, {"member": "Si(111), with one H on each top Si atom", "note": "0.9 per nm²; no bond to the surface; in r²SCAN+rVV10 its class is unchecked against measurements; in CCSD(T) its class is unchecked against measurements", "CCSD(T)-corrected": -0.14, "RPA+rSE": -0.13, "RPA": -0.1, "r²SCAN+rVV10": -0.12, "rev-vdW-DF2": -0.14, "RPBE-D3": -0.14, "HSE06-D3": -0.21, "ωB97M-V": -0.17}], "agreement": {"margin": 0.05, "all methods": {"on_each_member's_sign": {"agree": 4, "disagree": 0}, "on_each_pair's_order": {"agree": 0, "disagree": 0, "too_close_to_tell": 6}}, "RPA+rSE against CCSD(T)-corrected": {"on_each_member's_sign": {"agree": 4, "disagree": 0}, "on_each_pair's_order": {"agree": 0, "disagree": 0, "too_close_to_tell": 6}, "mean_difference": 0.0025, "mean_absolute_difference_as_percent_of_the_mean_size": 1.8, "mean_absolute_difference_in_changes_between_members_as_percent_of_their_mean_size": null}, "RPA against CCSD(T)-corrected": {"on_each_member's_sign": {"agree": 4, "disagree": 0}, "on_each_pair's_order": {"agree": 0, "disagree": 0, "too_close_to_tell": 6}, "mean_difference": 0.035, "mean_absolute_difference_as_percent_of_the_mean_size": 25.0, "mean_absolute_difference_in_changes_between_members_as_percent_of_their_mean_size": null}, "r²SCAN+rVV10 against CCSD(T)-corrected": {"on_each_member's_sign": {"agree": 4, "disagree": 0}, "on_each_pair's_order": {"agree": 0, "disagree": 0, "too_close_to_tell": 6}, "mean_difference": -0.005, "mean_absolute_difference_as_percent_of_the_mean_size": 10.7, "mean_absolute_difference_in_changes_between_members_as_percent_of_their_mean_size": null}, "rev-vdW-DF2 against CCSD(T)-corrected": {"on_each_member's_sign": {"agree": 4, "disagree": 0}, "on_each_pair's_order": {"agree": 0, "disagree": 0, "too_close_to_tell": 6}, "mean_difference": -0.0125, "mean_absolute_difference_as_percent_of_the_mean_size": 8.9, "mean_absolute_difference_in_changes_between_members_as_percent_of_their_mean_size": null}, "RPBE-D3 against CCSD(T)-corrected": {"on_each_member's_sign": {"agree": 4, "disagree": 0}, "on_each_pair's_order": {"agree": 0, "disagree": 0, "too_close_to_tell": 6}, "mean_difference": -0.025, "mean_absolute_difference_as_percent_of_the_mean_size": 17.9, "mean_absolute_difference_in_changes_between_members_as_percent_of_their_mean_size": null}, "HSE06-D3 against CCSD(T)-corrected": {"on_each_member's_sign": {"agree": 4, "disagree": 0}, "on_each_pair's_order": {"agree": 0, "disagree": 0, "too_close_to_tell": 6}, "mean_difference": -0.08, "mean_absolute_difference_as_percent_of_the_mean_size": 57.1, "mean_absolute_difference_in_changes_between_members_as_percent_of_their_mean_size": null}, "ωB97M-V against CCSD(T)-corrected": {"on_each_member's_sign": {"agree": 4, "disagree": 0}, "on_each_pair's_order": {"agree": 0, "disagree": 0, "too_close_to_tell": 6}, "mean_difference": -0.05, "mean_absolute_difference_as_percent_of_the_mean_size": 35.7, "mean_absolute_difference_in_changes_between_members_as_percent_of_their_mean_size": null}}}]}